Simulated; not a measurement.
{"film": "amorphous In–Ga–Zn oxide (In:Ga:Zn = 3:1:1)", "defect": "one added Cl", "series": "Added Cl atoms in amorphous In–Ga–Zn oxide (In:Ga:Zn = 3:1:1), from site to site", "method": "Plane-wave PAW DFT in our DFT code, at the one k-point (¼, ¼, ¼) and at the film's own fixed lattice. r²SCAN found the structures, with the middle of a smooth cutoff at 330 eV in the searches and then at 540 eV. HSE06, DD-PBE0 and HISS are single points at those structures, at 510 eV. DD-PBE0 has 1/ε∞ = 0.26 of exact exchange, by the film's calculated ε∞, and HISS is a double range-separated hybrid. An even number of electrons was relaxed without spin, and then tested for a lower magnetic state in r²SCAN, but not in the hybrids. \"HSE06, relaxed\" is no single point, but has each structure converged again in HSE06. At each charge DFT relaxed starting structures about the site. Where a first round of those gave a form of the wanted sort, with an even number of electrons, a learned potential proposed more. The lowest form of that sort was taken, which needn't be the lowest in the cell. Where hops were searched, it then settled, step by step, into any lower minimum that it reaches with its charge kept, either over less than 0.2 eV or, if that minimum is no hop away, by a way no higher than its lowest hop. The film wasn't annealed about it. Only the ion Cl⁻ was searched, between the film's atoms or in the place of an O that it pushes out. The first starts lay within about 3.5 Å of the chosen O, and were followed wherever they relaxed to. A hop moves the defect by over 1.5 Å, or changes which anions are bonded to each other. It keeps its charge all the way, and in r²SCAN has a barrier back of at least 0.15 eV. Ways on which the charge leaves for a band weren't aimed at, and don't count. A move of under 2.5 Å counts only if the ion both loses a metal and gains one. Changing places with an O was hardly searched. A hop may only cross the void that it's in, and leaving that can take several times as much, so the lowest doesn't show how mobile it is. A hop's barrier is r²SCAN's highest saddle over the start, with no zero-point energy or correction for images. Where it has several, those within 0.1 eV of that one were tested too, and some lower ones, as where its prefactor is large. Its rate adds the waiting time over any of them that lengthens the wait by a quarter or more in some method. An untested one may still be the slowest. A rate is along that one way, and counts no time in any minimum but the start. A hop's end may fall further. A single hop may be undone, so these aren't the activation energies of diffusion. Climbing-image nudged elastic bands (NEBs) ran towards the likeliest neighbouring minima. A saddle was sought at each hump, and any that converged was relaxed down both sides, until saddles, or NEBs with no hump, joined the two ends, or a few rounds had run. The lowest hops found are given, with each sort of end in turn. Rates are from harmonic transition-state theory with quantum modes and no thermal expansion, times Skodje and Truhlar's tunnelling factor for a parabolic barrier. A prefactor is one saddle's rate divided by exp(−barrier/kT), so it includes the zero-point energy, which the barrier leaves out. Every method's rate has r²SCAN's prefactor, in which any other mode within 15 cm⁻¹ of zero counts as 15. The modes are the whole cell's, at the lower cutoff. Structures and charges are r²SCAN's. A way that was still unjoined after a few rounds of NEBs was dropped, unless those put it under every joined hop, in which case more were run. In, Ga and Zn count as bonded to O, F or N within 2.65, 2.35 and 2.5 Å, and to Cl within 0.35 more. Two anions are bonded within 2.1 Å, or 2.3 with Cl. A metal's count of O leaves out an added O₂. Its bond to O is broken or made if it passes that length by 0.15 Å on both sides.", "film's_making": "The film is modelled by 8 cubic, periodic and stoichiometric cells of 168 atoms, with no surface and no hydrogen of their own. A learned potential cooled each from a melt, at 10 K/ps from 1,900 to 700 K, at no pressure. r²SCAN relaxed the cells to zero pressure, though a cube keeps a shear stress of about 1 GPa, and aged them: it put a vacancy (neutral, and +2) or a proton at each O, or a hydride beside each metal atom, relaxed, undid that and relaxed again, and kept any form that was over 0.04 eV lower with no O–O or metal–metal bond. A wider search can still find lower ones. A sputtered or ALD film isn't made so, and its structure may differ.", "known_errors": "At 14 sites of seven such defects in two compositions, r²SCAN's search was repeated with about twice the starts and paths. Two, of F and Cl in an O's place, found lower starts and hadn't ended. Of the others' 14 lowest barriers, eight stayed within 0.05 eV, and six fell, by 3 to 23%, so a lower hop is often missed. Converged again in cells four times as large, in r²SCAN at the lower cutoff, 13 barriers moved by 0.06 eV (root mean square; 4% of their mean), and one of them by about 20%. Another, which moves 26 atoms, didn't converge there. At the same structures, 94 r²SCAN barriers, none of them O₂'s, differed in VASP by 0.05 eV (root mean square; 4% of their mean), and the oxide ion's by 9%. Against the RPA at the same structures, 131 barriers of F, Cl, N₂ and the oxide ion differed by 8% in r²SCAN, 4% in HSE06, 5% in DD-PBE0 and 14% in HISS (root mean squares, over their mean of 1.3 eV). These defects' prefactors weren't tested, and nor was the harmonic approximation.", "lab_check": "We know of no measured barrier or rate that is surely this defect's, so these values are unchecked.", "cell": {"atoms": "In42 Ga14 Zn14 O98", "side_Å": 13.01, "film's_density_g/cm³": 6.27}, "site": "cell 1, site 124, an O that was chosen at random, apart from its cell's others", "charges": [{"charge": "−1", "start": {"it_is": "a chloride ion", "its_anions": [{"atom": "Cl", "its_metals_(and_how_many_O_each_has)": "In at 2.66 Å (5 O), In at 2.77 Å (4 O)", "Bader_charge_e": -0.69}]}, "search": "21 relaxations at neighbouring places, 25 NEBs and 8 saddles, some of which may be the same", "hops": [{"hop": "Cl moves to another place", "its_move_Å": 3.26, "its_metals": {"kept": "none", "lost": "In2", "gained": "In2Zn"}, "saddles_on_the_way": 3, "film's_change": {"furthest_move": "Cl by 3.26 Å", "move_over_0.5_Å": "1 Cl, 6 O, 2 Zn and 2 In", "bonds_broken": "3 In–O and 2 Zn–O", "bonds_made": "2 In–O and 2 Zn–O"}, "saddle": {"its_unstable_mode_moves_most": "O", "its_anions": [{"atom": "Cl", "its_metals_(and_how_many_O_each_has)": "Zn at 2.29 Å (2 O), In at 2.90 Å (5 O)", "Bader_charge_e": -0.68}], "moving_O's_metals": "In at 2.09 Å (5 O), In at 2.10 Å (5 O), Ga at 2.21 Å (5 O)", "atoms_within_3.5_Å_of_the_moving_O_xyz": "O 0.00 0.00 0.00; In -0.87 -1.63 0.98; In -1.76 1.12 -0.24; Ga 0.95 0.97 -1.74; O -0.02 2.40 -0.96; O -1.73 0.43 -2.17; O 1.66 -0.72 -2.26; O -2.86 -0.15 1.03; O 0.63 -2.97 0.38; Zn 1.55 2.77 0.07; Cl 1.42 -1.05 2.65; In 2.18 -2.22 -0.74; Zn 0.98 1.18 2.97; O 2.14 1.94 1.73; O -2.38 -2.49 -0.29; O 2.67 1.75 -1.33", "imaginary_wavenumber_cm⁻¹": 62}, "end": {"it_is": "a chloride ion", "its_anions": [{"atom": "Cl", "its_metals_(and_how_many_O_each_has)": "Zn at 2.38 Å (4 O), In at 2.50 Å (4 O), In at 2.88 Å (5 O)", "Bader_charge_e": -0.68}]}, "end_over_the_start_eV": {"r²SCAN": 0.72, "HSE06": 0.6, "DD-PBE0": 0.58, "HISS": 0.4, "HSE06, relaxed": 0.61}, "barrier_eV": {"r²SCAN": 1.18, "HSE06": 1.18, "DD-PBE0": 1.18, "HISS": 1.19, "HSE06, relaxed": 1.16}, "barrier's_range_across_methods": {"eV": 0.03, "percent_of_their_mean": 2}, "zero-point_change_eV": 0.0, "other_saddles_that_slow_it": [{"over_r²SCAN's_highest_eV": {"r²SCAN": -0.05, "HSE06": -0.11, "DD-PBE0": -0.12, "HISS": -0.22}, "imaginary_wavenumber_cm⁻¹": 57, "zero-point_change_eV": 0.02, "prefactor_THz": {"100 °C": 17.0, "250 °C": 19.0, "400 °C": 21.0}}], "rates": {"100 °C": {"prefactor_THz": 12.0, "log10_of_the_rate_per_second": {"r²SCAN": -2.9, "HSE06": -2.8, "DD-PBE0": -2.8, "HISS": -3.0, "HSE06, relaxed": -2.6}, "range_in_decades": 0.4}, "250 °C": {"prefactor_THz": 13.0, "log10_of_the_rate_per_second": {"r²SCAN": 1.6, "HSE06": 1.8, "DD-PBE0": 1.7, "HISS": 1.7, "HSE06, relaxed": 1.9}, "range_in_decades": 0.3}, "400 °C": {"prefactor_THz": 13.0, "log10_of_the_rate_per_second": {"r²SCAN": 4.2, "HSE06": 4.3, "DD-PBE0": 4.3, "HISS": 4.2, "HSE06, relaxed": 4.4}, "range_in_decades": 0.2}}, "notes": ["Its rates count the other saddle given too, while the barrier and the prefactor beside them are those of r²SCAN's highest alone. A height over it is from single points at both saddles, as the search left them, with spin tested only at a narrow gap. Relaxed HSE06 takes HSE06's."]}, {"hop": "Cl moves to another place", "its_move_Å": 4.82, "its_metals": {"kept": "none", "lost": "In2", "gained": "In2Ga"}, "saddles_on_the_way": 1, "film's_change": {"furthest_move": "Cl by 4.82 Å", "move_over_0.5_Å": "1 Cl and 3 O", "bonds_broken": "1 In–O and 1 Ga–O", "bonds_made": "1 In–O"}, "saddle": {"its_unstable_mode_moves_most": "Cl", "its_anions": [{"atom": "Cl", "its_metals_(and_how_many_O_each_has)": "Zn at 2.51 Å (3 O), In at 2.60 Å (4 O), In at 2.70 Å (5 O)", "Bader_charge_e": -0.66}], "atoms_within_3.5_Å_of_the_moving_Cl_xyz": "Cl 0.00 0.00 0.00; Zn 1.86 1.44 -0.85; In 0.70 -1.49 -2.01; In -0.71 1.78 1.91; O 0.22 -1.26 2.47; O 1.41 1.43 1.97; Zn -2.34 1.40 -0.92; O 1.43 0.39 -2.47; O -1.71 0.28 -2.34; Zn 1.89 -0.35 2.26; O 0.68 -2.89 -0.42; O -1.34 2.75 0.05; O -3.10 0.36 0.66", "imaginary_wavenumber_cm⁻¹": 87}, "end": {"it_is": "a chloride ion", "its_anions": [{"atom": "Cl", "its_metals_(and_how_many_O_each_has)": "Ga at 2.45 Å (4 O), In at 2.57 Å (5 O), In at 2.94 Å (4 O)", "Bader_charge_e": -0.66}]}, "end_over_the_start_eV": {"r²SCAN": 1.08, "HSE06": 0.98, "DD-PBE0": 0.97, "HISS": 0.87, "HSE06, relaxed": 0.99}, "barrier_eV": {"r²SCAN": 2.03, "HSE06": 1.91, "DD-PBE0": 1.9, "HISS": 1.78, "HSE06, relaxed": 1.91}, "barrier's_range_across_methods": {"eV": 0.25, "percent_of_their_mean": 13}, "zero-point_change_eV": 0.05, "rates": {"100 °C": {"prefactor_THz": 2.0, "log10_of_the_rate_per_second": {"r²SCAN": -15.1, "HSE06": -13.5, "DD-PBE0": -13.3, "HISS": -11.8, "HSE06, relaxed": -13.6}, "range_in_decades": 3.3}, "250 °C": {"prefactor_THz": 2.7, "log10_of_the_rate_per_second": {"r²SCAN": -7.1, "HSE06": -6.0, "DD-PBE0": -5.8, "HISS": -4.8, "HSE06, relaxed": -6.0}, "range_in_decades": 2.4}, "400 °C": {"prefactor_THz": 3.1, "log10_of_the_rate_per_second": {"r²SCAN": -2.7, "HSE06": -1.8, "DD-PBE0": -1.7, "HISS": -0.9, "HSE06, relaxed": -1.8}, "range_in_decades": 1.8}}}], "barriers_of_the_other_hops_that_were_found,_in_r²SCAN_at_the_lower_cutoff_eV": [2.19, 2.94]}], "note_on_the_runs": "A run of rough relaxations has up to four, with the time of all and the steps of the longest.", "run_times": ["rough r²SCAN relaxations of a search, in our DFT code, 6 runs (169 atoms): 110 to 1,131 s each on 4 vCPUs (AMD EPYC, AMD EPYC 9755, Intel Xeon).", "rough r²SCAN bands, with their saddles and descents, in our DFT code, 25 runs (169 atoms): 373 to 5,584 s each on 4 vCPUs (AMD EPYC, AMD EPYC 9755, Intel Xeon).", "r²SCAN saddle search and single point, in our DFT code, 2 runs (169 atoms): 339 to 479 s each on 8 vCPUs (AMD EPYC 9755, Intel Xeon).", "single points in HSE06, DD-PBE0, HISS, with the search for lower states, in our DFT code, 4 runs (169 atoms): 40 to 62 s each on one H100.", "HSE06 saddle search and single point, in our DFT code, 2 runs (169 atoms): 32 to 34 s each on one H100.", "r²SCAN relaxation and single point, in our DFT code, 2 runs (169 atoms): 261 to 361 s each on 8 vCPUs (AMD EPYC 9755).", "HSE06 relaxation and single point, in our DFT code, 2 runs (169 atoms): 23 to 24 s each on one H100.", "the whole cell's rough r²SCAN force constants, by finite differences, in our DFT code, 4 runs (169 atoms): 185 to 237 s each on one H100.", "single points in r²SCAN, HSE06, DD-PBE0, HISS, with the search for lower states, in our DFT code, 2 runs (169 atoms): 46 to 62 s each on one H100."]}